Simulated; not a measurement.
{"film": "amorphous Ga–Zn oxide (Ga:Zn = 5:1)", "defect": "one added F", "series": "Added F atoms in amorphous Ga–Zn oxide (Ga:Zn = 5:1), from site to site", "method": "Plane-wave PAW DFT in our DFT code, at the one k-point (¼, ¼, ¼) and at the film's own fixed lattice. r²SCAN found the structures, with the middle of a smooth cutoff at 330 eV in the searches and then at 540 eV. HSE06, DD-PBE0 and HISS are single points at those structures, at 510 eV. DD-PBE0 has 1/ε∞ = 0.309 of exact exchange, by the film's calculated ε∞, and HISS is a double range-separated hybrid. An even number of electrons was relaxed without spin, and then tested for a lower magnetic state in r²SCAN, but not in the hybrids. \"HSE06, relaxed\" is no single point, but has each structure converged again in HSE06. At each charge DFT relaxed starting structures about the site. Where a first round of those gave a form of the wanted sort, with an even number of electrons, a learned potential proposed more. The lowest form of that sort was taken, which needn't be the lowest in the cell. Where hops were searched, it then settled, step by step, into any lower minimum that it reaches with its charge kept, either over less than 0.2 eV or, if that minimum is no hop away, by a way no higher than its lowest hop. The film wasn't annealed about it. Only the ion F⁻ was searched, between the film's atoms or in the place of an O that it pushes out. The first starts lay within about 3.5 Å of the chosen O, and were followed wherever they relaxed to. A hop moves the defect by over 1.5 Å, or changes which anions are bonded to each other. It keeps its charge all the way, and in r²SCAN has a barrier back of at least 0.15 eV. Ways on which the charge leaves for a band weren't aimed at, and don't count. A move of under 2.5 Å counts only if the ion both loses a metal and gains one. Changing places with an O was hardly searched. A hop may only cross the void that it's in, and leaving that can take several times as much, so the lowest doesn't show how mobile it is. A hop's barrier is r²SCAN's highest saddle over the start, with no zero-point energy or correction for images. Where it has several, those within 0.1 eV of that one were tested too, and some lower ones, as where its prefactor is large. Its rate adds the waiting time over any of them that lengthens the wait by a quarter or more in some method. An untested one may still be the slowest. A rate is along that one way, and counts no time in any minimum but the start. A hop's end may fall further. A single hop may be undone, so these aren't the activation energies of diffusion. Climbing-image nudged elastic bands (NEBs) ran towards the likeliest neighbouring minima. A saddle was sought at each hump, and any that converged was relaxed down both sides, until saddles, or NEBs with no hump, joined the two ends, or a few rounds had run. The lowest hops found are given, with each sort of end in turn. Rates are from harmonic transition-state theory with quantum modes and no thermal expansion, times Skodje and Truhlar's tunnelling factor for a parabolic barrier. A prefactor is one saddle's rate divided by exp(−barrier/kT), so it includes the zero-point energy, which the barrier leaves out. Every method's rate has r²SCAN's prefactor, in which any other mode within 15 cm⁻¹ of zero counts as 15. The modes are the whole cell's, at the lower cutoff. Structures and charges are r²SCAN's. A way that was still unjoined after a few rounds of NEBs was dropped, unless those put it under every joined hop, in which case more were run. In, Ga and Zn count as bonded to O, F or N within 2.65, 2.35 and 2.5 Å, and to Cl within 0.35 more. Two anions are bonded within 2.1 Å, or 2.3 with Cl. A metal's count of O leaves out an added O₂. Its bond to O is broken or made if it passes that length by 0.15 Å on both sides.", "film's_making": "The film is modelled by 8 cubic, periodic and stoichiometric cells of 174 atoms, with no surface and no hydrogen of their own. A learned potential cooled each from a melt, at 10 K/ps from 1,900 to 700 K, at no pressure. r²SCAN relaxed the cells to zero pressure, though a cube keeps a shear stress of about 1 GPa, and aged them: it put a vacancy (neutral, and +2) or a proton at each O, or a hydride beside each metal atom, relaxed, undid that and relaxed again, and kept any form that was over 0.04 eV lower with no O–O or metal–metal bond. A wider search can still find lower ones. A sputtered or ALD film isn't made so, and its structure may differ.", "known_errors": "At 14 sites of seven such defects in two compositions, r²SCAN's search was repeated with about twice the starts and paths. Two, of F and Cl in an O's place, found lower starts and hadn't ended. Of the others' 14 lowest barriers, eight stayed within 0.05 eV, and six fell, by 3 to 23%, so a lower hop is often missed. Converged again in cells four times as large, in r²SCAN at the lower cutoff, 13 barriers moved by 0.06 eV (root mean square; 4% of their mean), and one of them by about 20%. Another, which moves 26 atoms, didn't converge there. At the same structures, 94 r²SCAN barriers, none of them O₂'s, differed in VASP by 0.05 eV (root mean square; 4% of their mean), and the oxide ion's by 9%. Against the RPA at the same structures, 131 barriers of F, Cl, N₂ and the oxide ion differed by 8% in r²SCAN, 4% in HSE06, 5% in DD-PBE0 and 14% in HISS (root mean squares, over their mean of 1.3 eV). These defects' prefactors weren't tested, and nor was the harmonic approximation.", "lab_check": "We know of no measured barrier or rate that is surely this defect's, so these values are unchecked.", "cell": {"atoms": "Ga60 Zn12 O102", "side_Å": 12.78, "film's_density_g/cm³": 5.2}, "site": "cell 6, site 113, an O that was chosen at random, apart from its cell's others", "charges": [{"charge": "−1", "start": {"it_is": "a fluoride ion", "its_anions": [{"atom": "F", "its_metals_(and_how_many_O_each_has)": "Ga at 1.96 Å (4 O), Ga at 2.06 Å (4 O)", "Bader_charge_e": -0.8}]}, "search": "21 relaxations at neighbouring places, 34 NEBs and 38 saddles, some of which may be the same", "hops": [{"hop": "F moves to another place", "its_move_Å": 2.76, "its_metals": {"kept": "none", "lost": "Ga2", "gained": "GaZn"}, "saddles_on_the_way": 1, "film's_change": {"furthest_move": "F by 2.76 Å", "move_over_0.5_Å": "1 F and 1 O", "bonds_broken": "1 Ga–O"}, "saddle": {"its_unstable_mode_moves_most": "F", "its_anions": [{"atom": "F", "its_metals_(and_how_many_O_each_has)": "Ga at 2.02 Å (4 O)", "Bader_charge_e": -0.81}], "atoms_within_3.5_Å_of_the_moving_F_xyz": "F 0.00 0.00 0.00; Ga -0.73 -1.87 0.27; Ga 2.28 0.98 0.31; O -1.41 -1.02 1.84; O -0.02 -0.43 -2.55; O 1.03 -2.38 0.25; Ga -2.09 0.66 1.53; O 1.16 2.16 1.21; Zn 1.56 -1.66 -1.68; O -1.67 2.20 0.73; Ga -0.61 1.33 -2.50; O 0.51 2.46 -1.49; O -2.01 -1.79 -1.22; O 2.84 -0.37 -0.84; Ga -0.18 3.19 0.15", "imaginary_wavenumber_cm⁻¹": 128}, "end": {"it_is": "a fluoride ion", "its_anions": [{"atom": "F", "its_metals_(and_how_many_O_each_has)": "Ga at 1.82 Å (4 O), Zn at 2.36 Å (5 O)", "Bader_charge_e": -0.79}]}, "end_over_the_start_eV": {"r²SCAN": 0.77, "HSE06": 0.79, "DD-PBE0": 0.82, "HISS": 0.85, "HSE06, relaxed": 0.79}, "barrier_eV": {"r²SCAN": 1.24, "HSE06": 1.3, "DD-PBE0": 1.37, "HISS": 1.49, "HSE06, relaxed": 1.3}, "barrier's_range_across_methods": {"eV": 0.25, "percent_of_their_mean": 19}, "zero-point_change_eV": -0.07, "rates": {"100 °C": {"prefactor_THz": 230.0, "log10_of_the_rate_per_second": {"r²SCAN": -2.4, "HSE06": -3.2, "DD-PBE0": -4.2, "HISS": -5.7, "HSE06, relaxed": -3.2}, "range_in_decades": 3.4}, "250 °C": {"prefactor_THz": 180.0, "log10_of_the_rate_per_second": {"r²SCAN": 2.3, "HSE06": 1.7, "DD-PBE0": 1.0, "HISS": -0.1, "HSE06, relaxed": 1.7}, "range_in_decades": 2.4}, "400 °C": {"prefactor_THz": 160.0, "log10_of_the_rate_per_second": {"r²SCAN": 4.9, "HSE06": 4.4, "DD-PBE0": 3.9, "HISS": 3.1, "HSE06, relaxed": 4.4}, "range_in_decades": 1.9}}}, {"hop": "F moves to another place", "its_move_Å": 1.56, "its_metals": {"kept": "Ga", "lost": "Ga", "gained": "Ga"}, "saddles_on_the_way": 1, "film's_change": {"furthest_move": "O by 1.82 Å", "move_over_0.5_Å": "3 O and 1 F", "bonds_broken": "3 Ga–O", "bonds_made": "2 Ga–O"}, "saddle": {"its_unstable_mode_moves_most": "O", "its_anions": [{"atom": "F", "its_metals_(and_how_many_O_each_has)": "Ga at 1.99 Å (4 O), Ga at 2.07 Å (4 O)", "Bader_charge_e": -0.8}], "moving_O's_metals": "Ga at 1.86 Å (5 O), Zn at 1.90 Å (4 O), Ga at 2.24 Å (5 O)", "atoms_within_3.5_Å_of_the_moving_O_xyz": "O 0.00 0.00 0.00; Ga 1.21 -0.97 -1.02; Zn -0.77 -0.85 1.51; Ga 1.81 1.04 0.80; O 2.21 -0.83 0.76; Ga -2.43 -0.15 -0.58; Zn -0.07 1.74 -1.81; O 0.33 -0.12 -2.60; O 0.94 2.46 -0.03; O -2.39 0.19 1.20; O -2.07 1.33 -1.61; O 0.72 -2.76 -1.19; O -2.08 -1.57 -1.77; O -1.59 -2.72 0.70; O 1.64 1.26 2.68", "imaginary_wavenumber_cm⁻¹": 120}, "end": {"it_is": "a fluoride ion", "its_anions": [{"atom": "F", "its_metals_(and_how_many_O_each_has)": "Ga at 1.94 Å (4 O), Ga at 2.07 Å (4 O)", "Bader_charge_e": -0.79}]}, "end_over_the_start_eV": {"r²SCAN": 1.49, "HSE06": 1.56, "DD-PBE0": 1.62, "HISS": 1.72, "HSE06, relaxed": 1.56}, "barrier_eV": {"r²SCAN": 1.82, "HSE06": 1.94, "DD-PBE0": 2.04, "HISS": 2.23, "HSE06, relaxed": 1.94}, "barrier's_range_across_methods": {"eV": 0.41, "percent_of_their_mean": 21}, "zero-point_change_eV": -0.07, "rates": {"100 °C": {"prefactor_THz": 81.0, "log10_of_the_rate_per_second": {"r²SCAN": -10.6, "HSE06": -12.3, "DD-PBE0": -13.7, "HISS": -16.2, "HSE06, relaxed": -12.3}, "range_in_decades": 5.6}, "250 °C": {"prefactor_THz": 60.0, "log10_of_the_rate_per_second": {"r²SCAN": -3.7, "HSE06": -4.9, "DD-PBE0": -5.9, "HISS": -7.7, "HSE06, relaxed": -4.9}, "range_in_decades": 4.0}, "400 °C": {"prefactor_THz": 52.0, "log10_of_the_rate_per_second": {"r²SCAN": 0.1, "HSE06": -0.8, "DD-PBE0": -1.6, "HISS": -3.0, "HSE06, relaxed": -0.8}, "range_in_decades": 3.1}}}], "barriers_of_the_other_hops_that_were_found,_in_r²SCAN_at_the_lower_cutoff_eV": [1.82, 1.95, 1.96, 2.2, 2.46]}], "note_on_the_runs": "A run of rough relaxations has up to four, with the time of all and the steps of the longest.", "run_times": ["rough r²SCAN relaxations of a search, in our DFT code, 6 runs (175 atoms): 103 to 757 s each on 4 vCPUs (AMD EPYC, Intel Xeon).", "rough r²SCAN bands, with their saddles and descents, in our DFT code, 34 runs (175 atoms): 224 to 5,716 s each on 4 vCPUs (AMD EPYC, Intel Xeon).", "r²SCAN saddle search and single point, in our DFT code, 2 runs (175 atoms): 444 to 685 s each on 8 vCPUs (Intel Xeon).", "single points in HSE06, DD-PBE0, HISS, with the search for lower states, in our DFT code, 4 runs (175 atoms): 45 to 55 s each on one H100.", "HSE06 saddle search and single point, in our DFT code, 2 runs (175 atoms): 27 to 29 s each on one H100.", "r²SCAN relaxation and single point, in our DFT code, 2 runs (175 atoms): 390 to 401 s each on 8 vCPUs (Intel Xeon).", "HSE06 relaxation and single point, in our DFT code, 2 runs (175 atoms): 22 to 25 s each on one H100.", "the whole cell's rough r²SCAN force constants, by finite differences, in our DFT code, 3 runs (175 atoms): 221 to 250 s each on one H100."]}